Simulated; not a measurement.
{"formula": "Tl2CaP4O12", "space_group": "I-4", "property": "Bader charges", "method": {"name": "r²SCAN, with Bader's analysis of the density", "program": "our DFT code", "known_error": "In our tests on over 100 crystals, our DFT code's and VASP's mean charges of an element differed by 0.01 e in the median, and by about 0.3 e at most, in perchlorates, where our DFT code's match a calculation with all the electrons."}, "notes": ["Sites are numbered by element in the order of the structure's list, and are given only where an element's atoms differ by 0.05 e or more.", "A Bader charge is not an oxidation state: in a salt it's usually smaller, and in an alloy it also counts how the atoms share the space.", "Our own script averages the atoms' charges, and gives any maximum of the density on a bond between two like atoms of a non-metal or metalloid to those atoms.", "The values leave out spin–orbit coupling.", "The remaining notes are on the crystal's structure and ground state.", "The gap in r²SCAN is typically 20 to 30% too narrow, by our tests.", "With spin–orbit coupling a gap in r²SCAN is usually too narrow, so it needn't be nearer the real one than the gap without."], "structure": {"cell": {"a": 7.527, "c": 9.937}, "sites": [["Tl", "4e", 0, 0, 0.1675], ["Ca", "2c", 0, 0.5, 0.25], ["P", "8g", 0.1586, 0.2137, 0.5308], ["O", "8g", 0.0488, 0.8108, 0.5709], ["O", "8g", 0.1206, 0.6801, 0.0483], ["O", "8g", 0.1828, 0.7407, 0.342]], "relaxed_in": "r²SCAN", "starting_structure": "a guess, made by putting other elements into another crystal's structure, and relaxing or resizing it with learned potentials"}, "values": {"mean_charges_e": {"Tl": 0.85, "Ca": 1.72, "P": 3.85, "O": -1.57}, "charges_of_unlike_sites_e": {"O1": -1.61, "O2": -1.55, "O3": -1.55}, "mean_basin_volumes_Å3": {"Tl": 27.1, "Ca": 12.2, "P": 3.0, "O": 15.9}}, "ground_state": {"method": "r²SCAN", "program": "our DFT code", "energy_above_hull_meV_per_atom": 0, "magnetic_order": "none"}, "notes_on_the_results": {"notes": ["The basins leave out 5% of the cell, where the density is under 0.001 electrons per bohr³."]}, "run_times": {"this_property": ["Our DFT code, r²SCAN single point with Bader charges (19 atoms, 5×5×5 k-mesh): 55 s on 4 vCPUs (Intel Xeon)."]}}